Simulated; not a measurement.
{"material": "Pm-3m LaZn(100) on Fm-3m SnF₃(100)", "family": "metals on semiconductors and insulators", "design": {"substrate": "SnF3", "film": "LaZn", "fit": 1}, "method": "One abrupt interface between two stoichiometric slabs in vacuum, at 0 K, with the film strained to the substrate. Indices are on the axes of each space group's standard setting. Each crystal was relaxed beforehand in r²SCAN+rVV10 in VASP. The learned potential PET-MAD ranked its faces and endings, and with D3 chose the arrangement, and but for magnetic metals and some other magnets set the film's thinning and inner displacements and each slab's far face, which DFT holds as they are. r²SCAN+rVV10 in our DFT code (PAW, 480 eV, dipole correction) relaxed up to 6 Å on each side of the interface, and the same atoms of each slab alone, for up to three pairs of endings. The values are those of the pair with the highest work of separation less the cost of its two cuts, which is the potential's less what the bare slabs gain in DFT. Band edges are those of the unstrained bulk crystals in HSE06, plus any spin–orbit shift from r²SCAN in VASP, lined up by the atoms' potentials in each slab's middle, and followed to the interface along any field there.", "check_against_measurements": {"summary": "The barriers were compared with published measurements on 249 pairs, whatever face was measured and with a pair's two barriers related by its measured gap, and were 0.45 eV off for electrons and 0.53 for holes (root mean square), with the largest misses on wide gaps. Their differences between two substrates under one metal beat predicting none, though for electrons only narrowly without the gaps of over 5 eV, but those between two metals on one substrate didn't: they were 0.44 eV off against 0.38, though 70% of those measured at 0.2 eV or more had the right sign. The works were compared with those of 62 pairs, mostly from liquid drops on ceramics or glass and then raised by 28% (the median by which the solid metals' calculated surface energies exceed their liquids' measured surface tensions), and were 0.76 J/m² too high on average, most of all on nitrides, SiC and diamond, and their differences were worse than predicting none (1.04 against 0.54 J/m²). The dipole is unchecked. Where two metals' barriers were calculated to differ by 0.65 eV or more, the measured difference was typically a third of that, so a ranking of metals is the calculation's, and may not hold in real contacts. The 25 electron barriers that were calculated at 0.6 eV or less, with 1.5 eV or more for holes, were 0.5 eV too low on average. About a fifth of the library was added after this comparison: most of its magnets, ordered alloys and semimetals, every crystal of over 24 atoms, and those with Pr, Nd or a noble gas. Eleven electron barriers with those metals, seven of them Cr's, were then 0.77 eV off, or 0.43 without Cr on BN, which was 2.2 eV too low. Three more were stopped unfinished.", "properties": {"electron barrier": {"bar": "missed, with an error in a change of substrate of 0.63 eV, against a bar of 0.40 and 1.31 for predicting no change", "least_change_taken_as_resolved": "0.65 eV"}, "hole barrier": {"bar": "missed, with an error in a change of substrate of 0.80 eV, against a bar of 0.40 and 1.71 for predicting no change", "least_change_taken_as_resolved": "0.8 eV"}}, "failed": {"a barrier's change between two metals on one substrate": "an error of 0.44 eV, against a bar of 0.40 and 0.38 for predicting no change", "work of separation": "an error in a change of 1.04 J/m², against a bar of 0.45 and 0.54 for predicting no change"}}, "known_limit": "Against measurements of liquid metals on crystals with a gap, this method's works of separation did worse than predicting no change. They are those of ideal, clean faces, and can be many times the measured ones, above all on diamond, SiC and nitrides. Our DFT code often warns that a k-mesh, which is shifted off Γ, lacks the crystal's symmetry. For 107 bulk crystals with that warning, the HSE06 gaps were within 0.1 eV of VASP's. Its effect on the slabs is untested.", "warnings": ["Nothing tests how far the two crystals would react in time, or whether this interface could be grown. Other faces, endings or oxygen contents can give very different values."], "caution": "Some of these results are doubtful; see the notes after them.", "substrate": {"formula": "SnF3", "space_group": "Fm-3m", "lattice_lengths_A": [8.683, 8.683, 8.683], "face": "(100)", "cells_in_the_ending": 1, "outer_planes_before_relaxing": "F, Sn₂F₄ at 2.0 Å", "on_the_relaxed_bare_face": "each element's outermost atom lies at a depth of 0.0 Å for F and 1.7 Å for Sn", "hse06_gap_eV": 3.97, "r2scan_rvv10_gap_without_spin_orbit_coupling_eV": 3.2, "spin_orbit_coupling_included": true, "bare_ionisation_energy_eV": 8.13, "bare_electron_affinity_eV": 4.16}, "film": {"formula": "LaZn", "space_group": "Pm-3m", "lattice_lengths_A": [3.736, 3.736, 3.736], "face": "(100)", "cells_in_the_ending": 1, "outer_planes_before_relaxing": "La, Zn at 1.9 Å", "on_the_relaxed_bare_face": "each element's outermost atom lies at a depth of 0.0 Å for La and 1.5 Å for Zn", "note": "The lattice lengths are the unstrained crystal's, and the bare levels the strained film's.", "bare_work_function_eV": 2.88}, "fit": "5 cells of LaZn(100) on 2 of SnF₃(100), with [02-1] along [001], in 75.4 Å² and 120 atoms; the film is strained by +3.9% and +3.9% in the plane and −5.6% along its normal", "values": {"electron_barrier_eV": 0.3, "hole_barrier_eV": 3.67, "work_of_separation_J_per_m2": 4.33, "shortest_distance_across_A": 2.29, "interface_dipole_eV": -1.58}, "standard_errors": {"electron_barrier_eV": 0.2, "hole_barrier_eV": 0.2, "interface_dipole_eV": 0.2}, "definitions": {"electron_barrier_eV": "The substrate's conduction edge less the Fermi level.", "hole_barrier_eV": "The Fermi level less the substrate's valence edge.", "work_of_separation_J_per_m2": "The energy to part the interface into two relaxed slabs, with the film still strained.", "shortest_distance_across_A": "The shortest distance between an atom of the substrate and one of the film.", "interface_dipole_eV": "How far joining raises the film's levels against the substrate's, from where a common vacuum level puts them.", "standard_errors": "Rough allowances for tied endings, a field in a slab, charge in r²SCAN's bands or a semimetal's gap on the k-mesh. They aren't statistical, and leave out the method's own error."}, "search": ["the learned potential PET-MAD, with D3's dispersion, relaxed 32 placings of 2 pairs of endings, and has a work of separation of 3.92 J/m² for this one", "SnF₃ ends, before relaxing and in one cell of its face, in F, Sn₂F₄ at 2.0 Å", "LaZn ends, before relaxing and in one cell of its face, in La, Zn at 1.9 Å"], "other_endings": [], "bonding": "shortest distance across 2.29 Å (La–F, the film's atom first); contacts within 1.17 times their covalent radii and 0.7 Å of both atoms' shortest: La–F 30.5 per nm² at 2.29–2.82 Å", "structure": {"cell_A": [[6.14, 6.14, 0.0], [-6.14, 6.14, 0.0], [0.0, 0.0, 48.0]], "symbols": "F Sn Sn F F F F F F Sn Sn F F F F F F Sn Sn F F F F F F Sn Sn F F F F F F Sn Sn F F F F F F Sn Sn F F F F F F Sn Sn F F F F F F Sn Sn F F F F F F Sn Sn F F F F F F Sn Sn F F F F F Zn La Zn La Zn La Zn La Zn La Zn La Zn La Zn La Zn La Zn La Zn La Zn La Zn La Zn La Zn La Zn La Zn La Zn La Zn La Zn La", "substrate_atoms": 80, "positions_from_the_learned_potential_A": [[-0.05, 6.34, 7.26], [-0.01, 11.93, 9.09], [-3.06, 8.77, 8.94], [-1.42, 7.16, 9.59], [1.42, 4.4, 8.88], [-1.43, 10.53, 8.91], [-4.74, 7.17, 9.55], [0.01, 5.29, 11.01], [-3.07, 9.19, 11.08], [3.07, 3.07, 13.11], [-0.0, 6.14, 13.11], [1.67, 4.47, 13.11], [-1.67, 7.81, 13.11], [-4.47, 7.81, 13.11], [4.47, 4.47, 13.11], [3.07, 3.07, 15.09], [-0.0, 6.14, 15.47], [0.0, 0.0, 17.45], [3.07, 3.07, 17.45], [-1.4, 7.54, 17.45], [1.4, 4.74, 17.45], [4.74, 4.74, 17.45], [-4.74, 7.54, 17.45], [0.0, 0.0, 19.44], [3.07, 3.07, 19.81], [3.07, 3.07, 21.79], [0.0, 0.0, 21.79], [1.67, 4.47, 21.79], [-1.67, 7.81, 21.79], [1.67, 1.67, 21.79], [4.47, 4.47, 21.79], [-3.02, 9.1, 23.82], [-1.08, 10.57, 24.89], [4.41, 6.37, 25.29], [-0.78, 4.43, 26.56], [2.47, 3.09, 28.2], [-0.11, 6.61, 27.28], [3.71, 5.27, 27.05], [-1.53, 2.08, 27.05], [2.29, 7.45, 27.44], [-0.05, 0.2, 7.26], [-0.01, 5.79, 9.09], [3.08, 8.77, 8.94], [4.72, 7.16, 9.59], [1.42, 10.54, 8.88], [-1.43, 4.39, 8.91], [1.4, 7.17, 9.55], [0.01, 11.43, 11.01], [3.07, 9.19, 11.08], [3.07, 9.21, 13.11], [6.14, 6.14, 13.11], [-4.47, 4.47, 13.11], [4.47, 7.81, 13.11], [1.67, 7.81, 13.11], [-1.67, 4.47, 13.11], [3.07, 9.21, 15.09], [6.14, 6.14, 15.47], [0.0, 6.14, 17.45], [3.07, 9.21, 17.45], [4.74, 7.54, 17.45], [1.4, 10.88, 17.45], [-1.4, 4.74, 17.45], [1.4, 7.54, 17.45], [0.0, 6.14, 19.44], [3.07, 9.21, 19.81], [-3.07, 3.07, 21.79], [0.0, 6.14, 21.79], [-4.47, 4.47, 21.79], [-1.67, 1.67, 21.79], [1.67, 7.81, 21.79], [-1.67, 4.47, 21.79], [-3.04, 3.13, 23.79], [-1.96, 6.27, 23.91], [-1.24, 8.27, 24.9], [-3.33, 5.19, 25.12], [1.18, 9.88, 27.12], [-0.07, 0.13, 26.63], [-2.94, 7.37, 26.08], [-1.28, 8.92, 27.19], [-4.26, 5.98, 28.29], [4.26, 6.93, 40.74], [-3.11, 3.25, 39.24], [4.26, 6.94, 37.45], [-3.11, 3.26, 35.7], [4.25, 6.94, 33.94], [-3.14, 3.19, 32.21], [4.38, 6.88, 30.47], [-3.17, 3.26, 28.45], [-4.34, 5.71, 40.74], [0.57, 2.02, 39.24], [-4.34, 5.72, 37.45], [0.57, 2.03, 35.7], [-4.34, 5.71, 33.94], [0.52, 2.12, 32.22], [-4.39, 5.73, 30.8], [0.49, 1.92, 28.25], [3.03, 3.25, 40.74], [1.8, 5.71, 39.24], [3.03, 3.26, 37.45], [1.8, 5.71, 35.7], [3.03, 3.26, 33.94], [1.81, 5.75, 32.18], [3.17, 3.23, 30.78], [1.71, 5.49, 28.42], [0.57, 8.16, 40.74], [-0.66, 10.62, 39.24], [0.58, 8.17, 37.45], [-0.66, 10.63, 35.7], [0.57, 8.17, 33.94], [-0.66, 10.64, 32.31], [0.43, 8.25, 30.56], [-0.52, 10.71, 28.43], [-0.66, 4.48, 40.74], [-1.89, 6.93, 39.24], [-0.65, 4.49, 37.45], [-1.89, 6.94, 35.7], [-0.66, 4.49, 33.94], [-1.84, 6.84, 32.25], [-0.76, 4.47, 30.28], [-2.09, 7.06, 28.43]], "relaxed_positions_A": [[-0.05, 6.34, 7.26], [-0.01, 11.93, 9.09], [-3.06, 8.77, 8.94], [-1.42, 7.16, 9.59], [1.42, 4.4, 8.88], [-1.43, 10.53, 8.91], [-4.74, 7.17, 9.55], [0.01, 5.29, 11.01], [-3.07, 9.19, 11.08], [3.07, 3.07, 13.11], [0.0, 6.14, 13.11], [1.67, 4.47, 13.11], [-1.67, 7.81, 13.11], [-4.47, 7.81, 13.11], [4.47, 4.47, 13.11], [3.07, 3.07, 15.09], [0.0, 6.14, 15.47], [0.0, 0.0, 17.45], [3.07, 3.07, 17.45], [-1.4, 7.54, 17.45], [1.4, 4.74, 17.45], [4.74, 4.74, 17.45], [-4.74, 7.54, 17.45], [0.0, 0.0, 19.44], [3.07, 3.07, 19.81], [3.07, 3.07, 21.79], [0.0, 0.0, 21.79], [1.67, 4.47, 21.79], [-1.67, 7.81, 21.79], [1.67, 1.67, 21.79], [4.47, 4.47, 21.79], [-2.65, 9.12, 23.8], [-0.33, 10.72, 24.06], [6.07, 9.11, 24.83], [-0.7, 4.71, 27.0], [2.65, 3.41, 28.07], [0.77, 7.99, 27.92], [3.29, 5.72, 26.31], [-0.62, 0.15, 28.22], [3.38, 8.0, 27.9], [-0.05, 0.2, 7.26], [-0.01, 5.79, 9.09], [3.08, 8.77, 8.94], [4.72, 7.16, 9.59], [1.42, 10.54, 8.88], [-1.43, 4.39, 8.91], [1.4, 7.17, 9.55], [0.01, 11.43, 11.01], [3.07, 9.19, 11.08], [3.07, 9.21, 13.11], [6.14, 6.14, 13.11], [-4.47, 4.47, 13.11], [4.47, 7.81, 13.11], [1.67, 7.81, 13.11], [-1.67, 4.47, 13.11], [3.07, 9.21, 15.09], [6.14, 6.14, 15.47], [0.0, 6.14, 17.45], [3.07, 9.21, 17.45], [4.74, 7.54, 17.45], [1.4, 10.88, 17.45], [-1.4, 4.74, 17.45], [1.4, 7.54, 17.45], [0.0, 6.14, 19.44], [3.07, 9.21, 19.81], [-3.07, 3.07, 21.79], [0.0, 6.14, 21.79], [-4.47, 4.47, 21.79], [-1.67, 1.67, 21.79], [1.67, 7.81, 21.79], [-1.67, 4.47, 21.79], [-2.99, 3.17, 23.76], [-1.2, 6.2, 23.83], [-0.67, 8.53, 24.61], [-2.83, 5.52, 25.07], [1.33, 10.76, 26.74], [1.01, 1.48, 26.35], [-2.21, 7.57, 25.89], [-1.05, 9.65, 26.51], [-3.57, 6.59, 28.25], [4.37, 7.42, 40.96], [-3.0, 3.74, 39.46], [4.38, 7.43, 37.67], [-3.0, 3.75, 35.92], [4.37, 7.43, 34.16], [-2.98, 3.81, 32.43], [4.11, 7.61, 30.8], [-3.57, 3.93, 28.54], [-4.22, 6.19, 40.96], [0.69, 2.51, 39.46], [-4.22, 6.2, 37.67], [0.69, 2.52, 35.92], [-4.23, 6.2, 34.16], [0.56, 2.56, 32.43], [-4.06, 6.38, 30.98], [0.69, 2.09, 28.66], [3.14, 3.74, 40.96], [1.91, 6.19, 39.46], [3.15, 3.75, 37.67], [1.91, 6.2, 35.92], [3.14, 3.75, 34.16], [1.87, 6.06, 32.35], [3.02, 3.51, 30.85], [2.19, 6.01, 28.3], [0.69, 8.65, 40.96], [-0.54, 11.1, 39.46], [0.69, 8.66, 37.67], [-0.54, 11.11, 35.92], [0.69, 8.66, 34.16], [-0.55, 11.14, 32.07], [0.86, 8.54, 30.84], [-0.59, 12.0, 25.94], [-0.54, 4.97, 40.96], [-1.77, 7.42, 39.46], [-0.54, 4.97, 37.67], [-1.77, 7.43, 35.92], [-0.54, 4.97, 34.16], [-1.61, 7.42, 32.39], [-0.6, 4.92, 30.4], [-1.59, 7.93, 28.26]], "largest_force_eV_per_A": 0.055}, "notes_on_the_results": {"warnings": ["The Fermi level has reached r²SCAN's own conduction band, whose carriers hold it back, so the barriers are less sure. The edges are read just behind the relaxed atoms.", "The joined cell has rearranged, moving an atom of F in SnF₃ by 4.7 Å and an atom of La in LaZn by 3.1 Å, and another search could end elsewhere.", "The crystals have begun to react or mix, and the values include that. These atoms have lost at least half of their shortest bonds to their own crystal, and are bonded to the other: 2 Sn of SnF₃ (from F to La), 7 F of SnF₃ (from Sn to La) and 1 La of LaZn (from Zn to F).", "In the joined cell, through much of the slab of SnF₃, some distances between neighbours have changed by about 1.0 Å beyond any strain, so it may no longer have the structure that is named."]}, "run_times": ["structure search with the learned potential PET-MAD and D3 (120 atoms): 687 s on 16 vCPUs (AMD EPYC).", "r²SCAN+rVV10 potentials and edges of a bulk crystal in our DFT code (8 atoms): 5 s on 16 vCPUs (AMD EPYC).", "HSE06 band edges of a bulk crystal in our DFT code (8 atoms): 7 s on 16 vCPUs (AMD EPYC).", "r²SCAN+rVV10 relaxation of a slab in our DFT code, 4 runs (80 to 120 atoms): 70 to 1,041 s each on 16 vCPUs (AMD EPYC, Intel Xeon).", "r²SCAN+rVV10 single point of a slab in our DFT code, 2 runs (80 to 120 atoms): 77 to 298 s each on 16 vCPUs (AMD EPYC).", "r²SCAN+rVV10 relaxation of a slab in our DFT code (40 atoms): 157 s on 16 vCPUs (AMD EPYC).", "r²SCAN+rVV10 single point of a slab in our DFT code (40 atoms): 129 s on 16 vCPUs (AMD EPYC)."]}